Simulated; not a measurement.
{"material": "R-3m NaHF₂(01-12) on P6₃/mmc InSe(0001)", "family": "junctions of semiconductors and insulators", "design": {"substrate": "InSe", "film": "NaHF2", "fit": 1}, "method": "One abrupt interface between two stoichiometric slabs in vacuum, at 0 K, with the film strained to the substrate. Indices are on the axes of each space group's standard setting. Each crystal was relaxed beforehand in r²SCAN+rVV10 in VASP. The learned potential PET-MAD ranked its faces and endings, and with D3 chose the arrangement, and but for magnetic metals and some other magnets set the film's thinning and inner displacements and each slab's far face, which DFT holds as they are. r²SCAN+rVV10 in our DFT code (PAW, 480 eV, dipole correction) relaxed up to 6 Å on each side of the interface, and the same atoms of each slab alone, for up to three pairs of endings. The values are those of the pair with the highest work of separation less the cost of its two cuts, which is the potential's less what the bare slabs gain in DFT. Band edges are those of the unstrained bulk crystals in HSE06, plus any spin–orbit shift from r²SCAN in VASP, lined up by the atoms' potentials in each slab's middle, and followed to the interface along any field there.", "check_against_measurements": {"summary": "The valence offsets were compared with published measurements on 103 pairs, whatever face was measured, and the conduction offsets on 40, many of them derived from measured gaps. They were 0.91 and 0.93 eV off (root mean square). Half of the valence offsets were within 0.38 eV, but 19 missed by over 1 eV, and the worst by 3.9 eV. Sorted afterwards, those with a face that is said to be made neutral by a partly filled plane, or with a warning of a field, did no better than predicting no change, and those with a gap of over 6 eV were about 1.2 eV off. The work and the dipole are unchecked. About a fifth of the library was added after this comparison: most of its magnets, ordered alloys and semimetals, every crystal of over 24 atoms, and those with Pr, Nd or a noble gas.", "properties": {"valence offset": {"bar": "missed, with a mean error in a change of 0.92 eV, against a bar of 0.35 and 1.76 for predicting no change", "least_change_taken_as_resolved": "0.95 eV"}, "conduction offset": {"bar": "missed, with a mean error in a change of 0.70 eV, against a bar of 0.35 and 1.42 for predicting no change", "least_change_taken_as_resolved": "0.95 eV"}}}, "known_limit": "Our DFT code often warns that a k-mesh, which is shifted off Γ, lacks the crystal's symmetry. For 107 bulk crystals with that warning, the HSE06 gaps were within 0.1 eV of VASP's. Its effect on the slabs is untested.", "warnings": ["Nothing tests how far the two crystals would react in time, or whether this interface could be grown. Other faces, endings or oxygen contents can give very different values."], "substrate": {"formula": "InSe", "space_group": "P6_3/mmc", "lattice_lengths_A": [4.026, 4.026, 16.911], "face": "(0001)", "cells_in_the_ending": 1, "outer_planes_before_relaxing": "Se, In at 1.3 Å", "on_the_relaxed_bare_face": "each element's outermost atom lies at a depth of 0.0 Å for Se and 1.3 Å for In", "hse06_gap_eV": 1.12, "r2scan_rvv10_gap_without_spin_orbit_coupling_eV": 0.81, "spin_orbit_coupling_included": true, "bare_ionisation_energy_eV": 5.69, "bare_electron_affinity_eV": 4.57}, "film": {"formula": "NaHF2", "space_group": "R-3m", "lattice_lengths_A": [3.359, 3.359, 13.72], "face": "(01-12)", "cells_in_the_ending": 1, "outer_planes_before_relaxing": "F, NaH at 0.4 Å, F at 0.9 Å, F at 2.7 Å", "on_the_relaxed_bare_face": "each element's outermost atom lies at a depth of 0.0 Å for F, 0.3 Å for H and 0.3 Å for Na", "note": "The lattice lengths are the unstrained crystal's, and the bare levels the strained film's.", "hse06_gap_eV": 9.41, "r2scan_rvv10_gap_without_spin_orbit_coupling_eV": 7.84, "spin_orbit_coupling_included": false, "bare_ionisation_energy_eV": 9.73, "bare_electron_affinity_eV": 0.32}, "fit": "4 cells of NaHF₂(01-12) on 5 of InSe(0001), with [2-1-10] along [1-100], in 70.2 Å² and 172 atoms; the film is strained by +3.8% and +1.3% in the plane and −1.5% along its normal", "values": {"valence_offset_eV": -4.21, "conduction_offset_eV": 4.08, "work_of_separation_J_per_m2": 0.2, "shortest_distance_across_A": 3.14, "interface_dipole_eV": -0.18, "alignment": "straddling (type I), with the lower conduction edge in InSe and the higher valence edge in InSe"}, "standard_errors": {}, "definitions": {"valence_offset_eV": "The film's valence edge less the substrate's.", "conduction_offset_eV": "The film's conduction edge less the substrate's.", "work_of_separation_J_per_m2": "The energy to part the interface into two relaxed slabs, with the film still strained.", "shortest_distance_across_A": "The shortest distance between an atom of the substrate and one of the film.", "interface_dipole_eV": "How far joining raises the film's levels against the substrate's, from where a common vacuum level puts them."}, "search": ["the learned potential PET-MAD, with D3's dispersion, relaxed 32 placings, and has a work of separation of 0.24 J/m² for this one", "InSe ends, before relaxing and in one cell of its face, in Se, In at 1.3 Å", "NaHF₂ ends, before relaxing and in one cell of its face, in F, NaH at 0.4 Å, F at 0.9 Å, F at 2.7 Å"], "other_endings": [], "bonding": "shortest distance across 3.14 Å (Na–Se, the film's atom first); contacts within 1.17 times their covalent radii and 0.7 Å of both atoms' shortest: Na–Se 4.3 per nm² at 3.14–3.29 Å", "structure": {"cell_A": [[0.0, 6.973, 0.0], [-10.064, -3.486, 0.0], [0.0, 0.0, 56.0]], "symbols": "Se In In Se Se In In Se Se In In Se Se In In Se Se In In Se Se In In Se Se In In Se Se In In Se Se In In Se Se In In Se Se In In Se Se In In Se Se In In Se Se In In Se Se In In Se F Na H F F Na H F F Na H F F Na H F F Na H F F Na H F F Na H F F Na H F F Na H F F Na H F F Na H F F Na H F F Na H F F Na H F F Na H F F Na H F F Na H F F Na H F F Na H F F Na H F F Na H F F Na H F F Na H F F Na H F F Na H F F Na H F F Na H F F Na H F", "substrate_atoms": 60, "positions_from_the_learned_potential_A": [[-8.04, 2.33, 7.32], [-6.03, 1.17, 8.59], [-6.04, 1.16, 11.39], [-8.05, 2.32, 12.65], [-6.04, 1.16, 15.78], [-8.05, 2.32, 17.05], [-8.05, 2.32, 19.84], [-6.04, 1.16, 21.11], [-8.05, 2.32, 24.24], [-6.04, 1.16, 25.49], [-6.06, 1.13, 28.28], [-8.05, 2.3, 29.57], [-4.02, 2.33, 7.32], [-2.01, 1.17, 8.59], [-2.01, 1.16, 11.39], [-4.03, 2.32, 12.65], [-2.01, 1.16, 15.78], [-4.03, 2.32, 17.05], [-4.03, 2.32, 19.84], [-2.01, 1.16, 21.11], [-4.03, 2.32, 24.24], [-2.01, 1.16, 25.5], [-2.03, 1.12, 28.3], [-4.05, 2.3, 29.53], [-6.03, -1.16, 7.32], [-4.02, 4.66, 8.59], [-4.03, 4.65, 11.39], [-6.04, -1.16, 12.65], [-4.03, 4.65, 15.78], [-6.04, -1.16, 17.05], [-6.04, -1.16, 19.84], [-4.03, 4.65, 21.11], [-6.04, -1.16, 24.24], [-4.02, 4.65, 25.51], [-4.02, 4.64, 28.3], [-6.04, -1.18, 29.58], [-10.06, -1.16, 7.32], [-8.05, -2.32, 8.59], [-8.05, -2.32, 11.39], [0.0, 2.32, 12.65], [-8.05, -2.32, 15.78], [0.0, 2.32, 17.05], [0.0, 2.32, 19.84], [-8.05, -2.32, 21.11], [0.0, 2.32, 24.24], [-8.05, -2.32, 25.51], [-8.05, -2.36, 28.32], [-0.02, 2.31, 29.54], [-2.01, 5.82, 7.32], [-10.06, 1.17, 8.59], [0.0, 4.65, 11.39], [-2.01, 5.81, 12.65], [0.0, 4.65, 15.78], [-2.01, 5.81, 17.05], [-2.01, 5.81, 19.84], [0.0, 4.65, 21.11], [-2.01, 5.81, 24.24], [-0.0, 4.65, 25.5], [-0.01, 4.65, 28.29], [-2.01, 5.79, 29.59], [-3.6, 0.67, 48.68], [-2.23, 5.9, 48.35], [-4.66, 0.67, 48.42], [-0.77, 0.67, 48.1], [-2.31, 5.9, 46.1], [-0.87, 0.67, 45.79], [-3.38, -1.07, 45.73], [-4.46, -1.07, 45.38], [-1.1, 0.7, 43.53], [-4.67, -1.11, 43.11], [-2.16, 0.64, 43.11], [-3.21, 0.57, 42.7], [-4.98, -1.04, 40.89], [-3.52, 0.64, 40.48], [-1.01, 5.86, 40.48], [-2.06, 2.32, 40.06], [-3.83, 0.7, 38.26], [-2.37, 5.87, 37.84], [-4.89, 0.64, 37.84], [-0.91, 0.57, 37.42], [-2.56, 5.83, 35.57], [-1.12, 0.59, 35.16], [-3.64, -1.15, 35.22], [-4.7, 2.34, 34.87], [-1.17, 0.58, 32.86], [-4.74, 2.34, 32.62], [-2.32, 0.56, 32.57], [-3.38, 0.56, 32.34], [-8.64, -2.82, 48.68], [-7.26, 2.41, 48.35], [-9.7, -2.82, 48.42], [-5.8, 4.16, 48.1], [-7.34, 2.42, 46.1], [-5.9, 4.16, 45.79], [-8.41, 2.41, 45.73], [-9.49, 2.41, 45.38], [-6.13, 4.19, 43.53], [-9.7, 2.38, 43.11], [-7.19, 4.12, 43.11], [-8.24, 4.06, 42.7], [-10.02, 2.45, 40.89], [-8.55, -2.85, 40.48], [-6.04, 2.38, 40.48], [-7.09, -1.17, 40.06], [-8.86, -2.78, 38.26], [-7.4, 2.38, 37.84], [-9.92, -2.85, 37.84], [-5.94, 4.06, 37.42], [-7.58, 2.34, 35.57], [-6.15, 4.08, 35.16], [-8.66, 2.34, 35.23], [-9.74, -1.15, 34.87], [-6.21, 4.06, 32.86], [-9.82, -1.15, 32.62], [-7.35, 4.08, 32.56], [-8.41, -2.86, 32.32], [-3.6, 4.16, 48.68], [-2.23, 2.41, 48.35], [-4.66, 4.16, 48.42], [-0.77, 4.16, 48.1], [-2.31, 2.42, 46.1], [-0.87, 4.16, 45.79], [-3.38, 2.41, 45.73], [-4.46, 2.41, 45.38], [-1.1, 4.19, 43.53], [-4.67, 2.38, 43.11], [-2.16, 4.12, 43.11], [-3.21, 4.06, 42.7], [-4.98, 2.45, 40.89], [-3.52, 4.12, 40.48], [-1.01, 2.38, 40.48], [-2.06, 5.8, 40.06], [-3.83, 4.19, 38.26], [-2.37, 2.38, 37.84], [-4.89, 4.12, 37.84], [-0.91, 4.06, 37.42], [-2.55, 2.34, 35.57], [-1.12, 4.08, 35.16], [-3.63, 2.34, 35.22], [-4.71, -1.15, 34.86], [-1.18, 4.1, 32.86], [-4.8, -1.15, 32.61], [-2.32, 4.11, 32.55], [-3.39, 4.11, 32.31], [-8.64, 0.67, 48.68], [-7.26, -1.07, 48.35], [-9.7, 0.67, 48.42], [-5.8, 0.67, 48.1], [-7.34, -1.07, 46.1], [-5.9, 0.67, 45.79], [-8.41, -1.07, 45.73], [-9.49, -1.07, 45.38], [-6.13, 0.7, 43.53], [-9.7, -1.11, 43.11], [-7.19, 0.64, 43.11], [-8.24, 0.57, 42.7], [-10.02, -1.04, 40.89], [-8.55, 0.64, 40.48], [-6.04, -1.11, 40.48], [-7.09, 2.32, 40.06], [-8.86, 0.7, 38.26], [-7.4, -1.11, 37.84], [-9.92, 0.64, 37.84], [-5.94, 0.57, 37.42], [-7.58, -1.15, 35.56], [-6.15, 0.6, 35.16], [-8.67, -1.16, 35.22], [-9.74, 2.34, 34.88], [-6.2, 0.62, 32.85], [-9.78, 2.34, 32.63], [-7.35, 0.59, 32.57], [-8.42, 0.57, 32.37]], "relaxed_positions_A": [[-8.04, 2.33, 7.32], [-6.03, 1.17, 8.59], [-6.04, 1.16, 11.39], [-8.05, 2.32, 12.65], [-6.04, 1.16, 15.78], [-8.05, 2.32, 17.05], [-8.05, 2.32, 19.84], [-6.04, 1.16, 21.11], [-8.05, 2.32, 24.24], [-6.04, 1.16, 25.5], [-6.05, 1.14, 28.28], [-8.05, 2.3, 29.55], [-4.02, 2.33, 7.32], [-2.01, 1.17, 8.59], [-2.01, 1.16, 11.39], [-4.03, 2.32, 12.65], [-2.01, 1.16, 15.78], [-4.03, 2.32, 17.05], [-4.03, 2.32, 19.84], [-2.01, 1.16, 21.11], [-4.03, 2.32, 24.24], [-2.01, 1.16, 25.51], [-2.02, 1.12, 28.3], [-4.05, 2.31, 29.52], [-6.03, -1.16, 7.32], [-4.02, 4.66, 8.59], [-4.03, 4.65, 11.39], [-6.04, -1.16, 12.65], [-4.03, 4.65, 15.78], [-6.04, -1.16, 17.05], [-6.04, -1.16, 19.84], [-4.03, 4.65, 21.11], [-6.04, -1.16, 24.24], [-4.02, 4.65, 25.51], [-4.02, 4.65, 28.3], [-6.04, -1.17, 29.57], [-10.06, -1.16, 7.32], [-8.05, -2.32, 8.59], [-8.05, -2.32, 11.39], [0.0, 2.32, 12.65], [-8.05, -2.32, 15.78], [0.0, 2.32, 17.05], [0.0, 2.32, 19.84], [-8.05, -2.32, 21.11], [0.0, 2.32, 24.24], [-8.05, -2.32, 25.51], [-8.04, -2.35, 28.3], [-0.01, 2.31, 29.53], [-2.01, 5.82, 7.32], [-10.06, 1.17, 8.59], [0.0, 4.65, 11.39], [-2.01, 5.81, 12.65], [0.0, 4.65, 15.78], [-2.01, 5.81, 17.05], [-2.01, 5.81, 19.84], [0.0, 4.65, 21.11], [-2.01, 5.81, 24.24], [-0.0, 4.65, 25.5], [-0.0, 4.65, 28.28], [-2.0, 5.79, 29.58], [-3.56, 0.66, 48.68], [-2.18, 5.89, 48.35], [-4.62, 0.66, 48.42], [-0.73, 0.66, 48.1], [-2.27, 5.9, 46.1], [-0.82, 0.66, 45.79], [-3.34, -1.08, 45.73], [-4.42, -1.08, 45.38], [-1.06, 0.69, 43.53], [-4.63, -1.11, 43.11], [-2.11, 0.63, 43.11], [-3.17, 0.57, 42.7], [-4.94, -1.05, 40.89], [-3.48, 0.63, 40.47], [-0.96, 5.86, 40.47], [-2.02, 2.31, 40.06], [-3.79, 0.69, 38.25], [-2.33, 5.86, 37.84], [-4.84, 0.63, 37.84], [-0.87, 0.57, 37.42], [-2.55, 5.83, 35.56], [-1.11, 0.59, 35.17], [-3.63, -1.15, 35.22], [-4.7, 2.34, 34.87], [-1.18, 0.58, 32.86], [-4.76, 2.34, 32.63], [-2.33, 0.57, 32.55], [-3.39, 0.56, 32.3], [-8.59, -2.82, 48.68], [-7.22, 2.41, 48.35], [-9.65, -2.82, 48.42], [-5.76, 4.15, 48.1], [-7.3, 2.41, 46.1], [-5.85, 4.15, 45.79], [-8.37, 2.41, 45.73], [-9.45, 2.41, 45.38], [-6.09, 4.18, 43.53], [-9.66, 2.37, 43.11], [-7.15, 4.11, 43.11], [-8.2, 4.05, 42.7], [-9.97, 2.44, 40.89], [-8.51, -2.86, 40.47], [-6.0, 2.37, 40.47], [-7.05, -1.18, 40.06], [-8.82, -2.79, 38.25], [-7.36, 2.37, 37.84], [-9.88, -2.86, 37.84], [-5.9, 4.05, 37.42], [-7.57, 2.34, 35.57], [-6.14, 4.08, 35.17], [-8.65, 2.34, 35.23], [-9.74, -1.15, 34.88], [-6.22, 4.06, 32.85], [-9.83, -1.15, 32.65], [-7.37, 4.09, 32.55], [-8.43, -2.86, 32.29], [-3.56, 4.15, 48.68], [-2.18, 2.41, 48.35], [-4.62, 4.15, 48.42], [-0.73, 4.15, 48.1], [-2.27, 2.41, 46.1], [-0.82, 4.15, 45.79], [-3.34, 2.41, 45.73], [-4.42, 2.41, 45.38], [-1.06, 4.18, 43.53], [-4.63, 2.37, 43.11], [-2.11, 4.11, 43.11], [-3.17, 4.05, 42.7], [-4.94, 2.44, 40.89], [-3.48, 4.12, 40.47], [-0.96, 2.37, 40.47], [-2.02, 5.8, 40.06], [-3.79, 4.18, 38.25], [-2.33, 2.37, 37.84], [-4.84, 4.11, 37.84], [-0.87, 4.05, 37.42], [-2.54, 2.34, 35.56], [-1.11, 4.09, 35.17], [-3.62, 2.34, 35.23], [-4.71, -1.15, 34.86], [-1.19, 4.1, 32.85], [-4.81, -1.15, 32.62], [-2.34, 4.11, 32.54], [-3.4, 4.11, 32.28], [-8.59, 0.66, 48.68], [-7.22, -1.08, 48.35], [-9.65, 0.66, 48.42], [-5.76, 0.66, 48.1], [-7.3, -1.08, 46.1], [-5.85, 0.66, 45.79], [-8.37, -1.08, 45.73], [-9.45, -1.08, 45.38], [-6.09, 0.69, 43.53], [-9.66, -1.11, 43.11], [-7.15, 0.63, 43.11], [-8.2, 0.57, 42.7], [-9.97, -1.05, 40.89], [-8.51, 0.63, 40.47], [-6.0, -1.11, 40.47], [-7.05, 2.31, 40.06], [-8.82, 0.69, 38.25], [-7.36, -1.11, 37.84], [-9.88, 0.63, 37.84], [-5.9, 0.57, 37.42], [-7.57, -1.15, 35.56], [-6.14, 0.6, 35.17], [-8.66, -1.15, 35.23], [-9.73, 2.34, 34.87], [-6.22, 0.62, 32.85], [-9.8, 2.34, 32.63], [-7.37, 0.59, 32.56], [-8.43, 0.57, 32.33]], "largest_force_eV_per_A": 0.049}, "run_times": ["structure search with the learned potential PET-MAD and D3 (172 atoms): 571 s on 16 vCPUs (AMD EPYC).", "r²SCAN+rVV10 potentials and edges of a bulk crystal in our DFT code, 2 runs (4 to 8 atoms): 4 to 8 s each on 16 vCPUs (AMD EPYC, Intel Xeon).", "HSE06 band edges of a bulk crystal in our DFT code, 2 runs (4 to 8 atoms): 9 to 14 s each on 16 vCPUs (Intel Xeon).", "r²SCAN+rVV10 relaxation of a slab in our DFT code, 3 runs (60 to 172 atoms): 78 to 393 s each on 16 vCPUs (AMD EPYC).", "r²SCAN+rVV10 single point of a slab in our DFT code, 3 runs (60 to 172 atoms): 44 to 131 s each on 16 vCPUs (AMD EPYC, Intel Xeon)."]}